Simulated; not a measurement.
{"series": "Paramagnetic S on a site of O, at the charge +1, with S = 1/2", "what_changes": "the host or the site, and with them perhaps the atom that holds the spin", "about": "These values are gathered from the members' own records, and the series may have further members that aren't given here. A pair of members is compared in the methods that have both. The methods disagree on it if two put it in opposite orders, each by more than any stated margin, and it's otherwise too close to tell if one is within that margin. Signs are counted likewise. A percentage is null where the mean size is within the margin. Agreement between methods doesn't show that they're right.", "quantities": [{"quantity": "the isotropic hyperfine coupling of ³³S, in MHz", "methods_and_checks": ["These are calculated by DFT in VASP, in HSE06, a dielectric-dependent PBE0, r²SCAN and PBEsol, all at HSE06's static structure, with no spin–orbit coupling. Even in the hybrids, a small isotropic part can be off by tens of per cent or more for that reason, as each record's tests on radicals show. Each cell has one k-point. For the same spin density a coupling goes as 1/S. Against measured couplings, HSE06's median error in size was 7% for nuclei other than transition-metal guests' own, which passed our check, and 39% for those, which missed it: d³ and d⁵ ions were too small, and the d⁷ and d⁸ ions of Co, Ni and Cu too large."], "members": [{"member": "S_O(+1) in Hf₀.₅Zr₀.₅O₂ in hafnia's polar orthorhombic form, with Hf and Zr in alternate (001) planes", "note": "on site 2 of O's 4 kinds (2 Hf and 1 Zr at a mean 2.11 Å in the crystal); a small coupling of Zr is rough; never the lowest charge", "HSE06": 27.0, "DD-PBE0": 23.1, "r²SCAN": 52.6}, {"member": "S_O(+1) in bixbyite In₂O₃", "note": "never the lowest charge", "HSE06": 68.7, "DD-PBE0": 66.6, "r²SCAN": 82.3, "PBEsol": 58.4}, {"member": "S_O(+1) in crystalline InGaZnO₄, with Ga and Zn ordered in rows", "note": "on site 3 of O's 4 kinds (2 Ga and 2 Zn at a mean 2.03 Å in the crystal); never the lowest charge", "HSE06": 31.3, "DD-PBE0": 29.3, "r²SCAN": 52.6}, {"member": "S_O(+1) in monoclinic HfO₂", "note": "on site 2 of O's 2 kinds (3 Hf at a mean 2.08 Å in the crystal); never the lowest charge", "HSE06": 27.2, "DD-PBE0": 24.4, "r²SCAN": 49.6}, {"member": "S_O(+1) in monoclinic ZrO₂", "note": "on site 2 of O's 2 kinds (3 Zr at a mean 2.09 Å in the crystal); a small coupling of Zr is rough; never the lowest charge", "HSE06": 28.0, "r²SCAN": 50.1}, {"member": "S_O(+1) in quartz-type GeO₂", "note": "perhaps not the lowest state", "HSE06": 20.6, "r²SCAN": 52.0}, {"member": "S_O(+1) in rock-salt MgO", "HSE06": 5.65, "DD-PBE0": 4.54}, {"member": "S_O(+1) in rutile SnO₂", "note": "never the lowest charge", "HSE06": 31.4, "DD-PBE0": 29.3, "r²SCAN": 60.8}, {"member": "S_O(+1) in wurtzite ZnO", "note": "its one k-point may be rough; never the lowest charge; its spin is spread widely; perhaps not the lowest state"}, {"member": "S_O(+1) in α-Al₂O₃", "note": "never the lowest charge", "HSE06": 25.4, "r²SCAN": 51.2}, {"member": "S_O(+1) in α-quartz SiO₂", "HSE06": 25.8, "DD-PBE0": 33.9, "r²SCAN": 56.2}, {"member": "S_O(+1) in β-Ga₂O₃", "note": "on site 1 of O's 3 kinds (3 Ga at a mean 1.91 Å in the crystal); never the lowest charge", "HSE06": 67.5, "DD-PBE0": 67.0, "r²SCAN": 85.9, "PBEsol": 58.9}]}, {"quantity": "the net spin in the space that is nearer to the guest than to any other atom, in electrons", "methods_and_checks": ["These are calculated by DFT in VASP, in HSE06, a dielectric-dependent PBE0, r²SCAN and PBEsol, all at HSE06's static structure, with no spin–orbit coupling. Even in the hybrids, a small isotropic part can be off by tens of per cent or more for that reason, as each record's tests on radicals show. Each cell has one k-point. For the same spin density a coupling goes as 1/S. Against measured couplings, HSE06's median error in size was 7% for nuclei other than transition-metal guests' own, which passed our check, and 39% for those, which missed it: d³ and d⁵ ions were too small, and the d⁷ and d⁸ ions of Co, Ni and Cu too large."], "members": [{"member": "S_O(+1) in Hf₀.₅Zr₀.₅O₂ in hafnia's polar orthorhombic form, with Hf and Zr in alternate (001) planes", "note": "on site 2 of O's 4 kinds (2 Hf and 1 Zr at a mean 2.11 Å in the crystal); a small coupling of Zr is rough; never the lowest charge", "HSE06": 0.654, "DD-PBE0": 0.641, "r²SCAN": 0.61, "PBEsol": 0.546}, {"member": "S_O(+1) in bixbyite In₂O₃", "note": "never the lowest charge", "HSE06": 0.425, "DD-PBE0": 0.425, "r²SCAN": 0.413, "PBEsol": 0.39}, {"member": "S_O(+1) in crystalline InGaZnO₄, with Ga and Zn ordered in rows", "note": "on site 3 of O's 4 kinds (2 Ga and 2 Zn at a mean 2.03 Å in the crystal); never the lowest charge", "HSE06": 0.567, "DD-PBE0": 0.57, "r²SCAN": 0.48, "PBEsol": 0.419}, {"member": "S_O(+1) in monoclinic HfO₂", "note": "on site 2 of O's 2 kinds (3 Hf at a mean 2.08 Å in the crystal); never the lowest charge", "HSE06": 0.548, "DD-PBE0": 0.544, "r²SCAN": 0.528, "PBEsol": 0.491}, {"member": "S_O(+1) in monoclinic ZrO₂", "note": "on site 2 of O's 2 kinds (3 Zr at a mean 2.09 Å in the crystal); a small coupling of Zr is rough; never the lowest charge", "HSE06": 0.549, "DD-PBE0": 0.542, "r²SCAN": 0.53, "PBEsol": 0.492}, {"member": "S_O(+1) in quartz-type GeO₂", "note": "perhaps not the lowest state", "HSE06": 0.835, "DD-PBE0": 0.86, "r²SCAN": 0.782, "PBEsol": 0.698}, {"member": "S_O(+1) in rock-salt MgO", "HSE06": 0.484, "DD-PBE0": 0.528, "r²SCAN": 0.392, "PBEsol": 0.344}, {"member": "S_O(+1) in rutile SnO₂", "note": "never the lowest charge", "HSE06": 0.778, "DD-PBE0": 0.776, "r²SCAN": 0.693, "PBEsol": 0.578}, {"member": "S_O(+1) in wurtzite ZnO", "note": "its one k-point may be rough; never the lowest charge; its spin is spread widely; perhaps not the lowest state", "HSE06": 0.29, "DD-PBE0": 0.276, "r²SCAN": 0.102, "PBEsol": 0.089}, {"member": "S_O(+1) in α-Al₂O₃", "note": "never the lowest charge", "HSE06": 0.636, "DD-PBE0": 0.659, "r²SCAN": 0.599, "PBEsol": 0.54}, {"member": "S_O(+1) in α-quartz SiO₂", "HSE06": 0.834, "DD-PBE0": 0.869, "r²SCAN": 0.789, "PBEsol": 0.713}, {"member": "S_O(+1) in β-Ga₂O₃", "note": "on site 1 of O's 3 kinds (3 Ga at a mean 1.91 Å in the crystal); never the lowest charge", "HSE06": 0.564, "DD-PBE0": 0.57, "r²SCAN": 0.526, "PBEsol": 0.475}], "agreement": {"margin": 0.02, "all methods": {"on_each_member's_sign": {"agree": 12, "disagree": 0}, "on_each_pair's_order": {"agree": 55, "disagree": 3, "too_close_to_tell": 8}}, "DD-PBE0 against HSE06": {"on_each_member's_sign": {"agree": 12, "disagree": 0}, "on_each_pair's_order": {"agree": 56, "disagree": 0, "too_close_to_tell": 10}, "mean_difference": 0.008, "mean_absolute_difference_as_percent_of_the_mean_size": 2.5, "mean_absolute_difference_in_changes_between_members_as_percent_of_their_mean_size": 11.6}, "r²SCAN against HSE06": {"on_each_member's_sign": {"agree": 12, "disagree": 0}, "on_each_pair's_order": {"agree": 57, "disagree": 1, "too_close_to_tell": 8}, "mean_difference": -0.06, "mean_absolute_difference_as_percent_of_the_mean_size": 10.1, "mean_absolute_difference_in_changes_between_members_as_percent_of_their_mean_size": 26.7}, "PBEsol against HSE06": {"on_each_member's_sign": {"agree": 12, "disagree": 0}, "on_each_pair's_order": {"agree": 57, "disagree": 1, "too_close_to_tell": 8}, "mean_difference": -0.116, "mean_absolute_difference_as_percent_of_the_mean_size": 19.4, "mean_absolute_difference_in_changes_between_members_as_percent_of_their_mean_size": 33.1}}}]}